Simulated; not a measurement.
{"formula": "Ba2TbAg5S6", "space_group": "C2/m", "property": "effective masses", "method": {"name": "r²SCAN without spin–orbit coupling or phonons, as the bare bands' conductivity masses, averaged over each edge's carriers at 300 K", "program": "Our DFT code and BoltzTraP2 26.3.1", "known_error": "We have no test with 4f electrons in the core, and in our tests against HSE06 with spin–orbit coupling, r²SCAN's mean masses were 8% off for the electrons of 12 semiconductors and 13% off for the holes of nine, which were mostly too light."}, "notes": ["A carrier's mass is the harmonic mean over directions.", "The distance to the next band is the least at one k-point, among the states within 0.1 eV of the edge.", "Real 4f levels, which are left out, can lie within the gap, and then take the place of a band edge.", "Coordinates of k are in the reciprocal axes of the conventional cell.", "The remaining notes are on the crystal's structure and ground state.", "Tb is calculated as trivalent, with its 4f electrons held in the core, so their moment and levels are left out. Its PAW file is pslibrary's, regenerated with an added f projector that was set by agreement with VASP.", "r²SCAN puts Cu's and Ag's filled d levels too high, so such a compound's gap is typically 0.6 to 1.1 eV too narrow, and can close."], "structure": {"cell": {"a": 13.963, "b": 4.187, "c": 11.209, "beta": 95.06}, "sites": [["Ag", "2a", 0, 0, 0], ["Ag", "4i", 0.0186, 0, 0.2529], ["Ag", "4i", 0.3557, 0, 0.0415], ["Ba", "4i", 0.2534, 0, 0.704], ["Tb", "2d", 0, 0.5, 0.5], ["S", "4i", 0.1258, 0, 0.4526], ["S", "4i", 0.1584, 0, 0.1008], ["S", "4i", 0.4126, 0, 0.2666]], "relaxed_in": "r²SCAN", "starting_structure": "a guess, made by putting other elements into another crystal's structure, and relaxing or resizing it with learned potentials"}, "values": {"electron_mass_mₑ": 0.56, "electron_masses_by_direction_mₑ": {"along b": 0.34, "at 16° from [10−1]": 0.57, "at 21° from the normal to the ab plane": 1.7}, "electron_density_of_states_mass_mₑ": 0.63, "effective_density_of_conduction_states_at_300_K_per_cm3": 1.3e+19, "conduction_bottom_at": "zone-boundary point k = (1, 0, −0.5)", "distance_to_the_next_conduction_band_eV": 0.68, "hole_mass_mₑ": 1.1, "hole_masses_by_direction_mₑ": {"along b": 0.6, "at 23° from [10−1]": 1.4, "at 11° from [101]": 2.5}, "hole_density_of_states_mass_mₑ": 1.1, "effective_density_of_valence_states_at_300_K_per_cm3": 3e+19, "valence_top_at": "Γ", "distance_to_the_next_valence_band_eV": 0.32}, "ground_state": {"method": "r²SCAN", "program": "our DFT code", "energy_above_hull_meV_per_atom": 0, "magnetic_order_without_4f_moments": "none"}, "run_times": {"this_property": ["Our DFT code, r²SCAN single point with band energies, 5 runs (14 atoms, 36 k-points): from 17 s (bands at 50 k-points) to 25 s (bands at 320 k-points) on 16 vCPUs (Intel Xeon), summing to 1.7 min.", "Our DFT code, r²SCAN single point with band energies (14 atoms, 36 k-points, bands at 30 k-points): 37 s on 4 vCPUs (Intel Xeon).", "BoltzTraP2, band interpolation and Boltzmann transport (14 atoms, 4 bands, 501 irreducible k-points): 21 s on 4 vCPUs (AMD EPYC).", "Together these used 31 vCPU-minutes."]}}